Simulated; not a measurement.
{"formula": "Sc5Al3C4", "space_group": "P4/mbm", "property": "Bader charges", "method": {"name": "r²SCAN, with Bader's analysis of the density", "program": "our DFT code", "known_error": "In our tests on over 100 crystals, our DFT code's and VASP's mean charges of an element differed by 0.01 e in the median, and by about 0.3 e at most, in perchlorates, where our DFT code's match a calculation with all the electrons."}, "notes": ["Sites are numbered by element in the order of the structure's list, and are given only where an element's atoms differ by 0.05 e or more.", "A Bader charge is not an oxidation state: in a salt it's usually smaller, and in an alloy it also counts how the atoms share the space.", "Our own script averages the atoms' charges, and gives any maximum of the density on a bond between two like atoms of a non-metal or metalloid to those atoms.", "Electrons between the atoms, as in an electride, count as an atom's unless the density has a maximum there."], "structure": {"cell": {"a": 10.289, "c": 3.305}, "sites": [["Sc", "2c", 0, 0.5, 0.5], ["Sc", "8i", 0.049, 0.2369, 0], ["Al", "2b", 0, 0, 0.5], ["Al", "4h", 0.2029, 0.7029, 0.5], ["C", "4g", 0.1244, 0.6244, 0], ["C", "4h", 0.3411, 0.8411, 0.5]], "relaxed_in": "r²SCAN", "starting_structure": "a guess, made by putting other elements into another crystal's structure, and relaxing or resizing it with learned potentials"}, "values": {"mean_charges_e": {"Sc": 1.64, "Al": 0.73, "C": -2.59}, "charges_of_unlike_sites_e": {"Sc1": 1.78, "Sc2": 1.6, "Al1": -1.82, "Al2": 2.0, "C1": -2.71, "C2": -2.47}, "mean_basin_volumes_Å3": {"Sc": 10.6, "Al": 15.6, "C": 18.8}}, "ground_state": {"method": "r²SCAN", "program": "our DFT code", "energy_above_hull_meV_per_atom": 0, "magnetic_order": "none"}, "run_times": {"this_property": ["Our DFT code, r²SCAN single point with Bader charges (24 atoms, 256 k-points): 18 s on 16 vCPUs (AMD EPYC)."]}}